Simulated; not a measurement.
{"formula": "Ba3Ca2Ge2N6", "space_group": "C2/c", "property": "elastic stiffness", "method": {"name": "r²SCAN, from the stresses under strains of about 1% with the atoms relaxed, at 0 K", "program": "dft", "known_error": "In our tests of r²SCAN on semiconductors and insulators without moments, the bulk modulus was typically 6% from the measured one (167 crystals), and the shear modulus 4%, mostly too high (57)."}, "notes": ["The constants are the independent ones, in Voigt's notation, with x along a and y in the plane of a and b.", "The first three moduli are a polycrystal's, as Hill's means of Reuss's and Voigt's bounds, and they give the sound speeds and the Debye temperature. The hydrostatic bulk modulus is a single crystal's, in the limit of zero pressure. The minimum conductivity is Cahill's estimate of what vibrations alone would carry in the same solid fully disordered, at high temperature, and isn't the crystal's.", "An elastically stable crystal can still have unstable vibrations.", "The remaining notes are on the crystal's structure and ground state.", "The gap in r²SCAN is typically 20 to 30% too narrow, by our tests."], "values": {"bulk_modulus_GPa": 74.0, "shear_modulus_GPa": 30.9, "young_modulus_GPa": 81.5, "poisson_ratio": 0.32, "elastically_stable": true, "elastic_constants_GPa": {"C11": 152, "C12": 64.8, "C13": 40.8, "C22": 95.8, "C23": 49.1, "C33": 119, "C44": 30.5, "C55": 26.1, "C66": 36.6, "C15": 3.3, "C25": -8.8, "C35": 3.6, "C46": -4.4}, "density_g_per_cm3": 5.07, "hydrostatic_bulk_modulus_GPa": 72.8, "bulk_modulus_bounds_GPa": [72.8, 75.2], "shear_modulus_bounds_GPa": [29.1, 32.8], "universal_anisotropy_index": 0.67, "bulk_over_shear_modulus": 2.39, "young_moduli_along_x_y_z_GPa": [104, 54.2, 91.4], "linear_compressibilities_along_x_y_z_per_TPa": [2.56, 6.32, 4.87], "longitudinal_sound_speed_km_per_s": 4.77, "transverse_sound_speed_km_per_s": 2.47, "mean_sound_speed_km_per_s": 2.77, "debye_temperature_K": 313, "minimum_lattice_thermal_conductivity_W_per_m_K": 0.78}, "structure": {"cell": {"a": 10.241, "b": 6.894, "c": 13.647, "beta": 101.2}, "sites": [["Ba", "4e", 0, 0.1021, 0.25], ["Ba", "8f", 0.0571, 0.2373, 0.992], ["Ca", "8f", 0.152, 0.4325, 0.7187], ["Ge", "8f", 0.2194, 0.3584, 0.4181], ["N", "8f", 0.0547, 0.4653, 0.3682], ["N", "8f", 0.164, 0.0957, 0.6673], ["N", "8f", 0.2088, 0.081, 0.4432]], "relaxed_in": "r²SCAN", "starting_structure": "a guess, made by putting other elements into another crystal's structure, and relaxing or resizing it with learned potentials"}, "ground_state": {"method": "r²SCAN", "program": "dft", "energy_above_hull_meV_per_atom": 0, "magnetic_order": "none"}, "run_times": {"this_property": ["r²SCAN relaxation in a fixed cell for the elastic constants, 9 runs (26 atoms, 42 k-points): from 21 s (2 steps) to 51 s (6 steps) on 16 vCPUs, summing to 5.7 min."]}}